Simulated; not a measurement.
{"formula": "LuY15O24", "space_group": "C2", "property": "infrared spectrum", "method": {"name": "r²SCAN, from the harmonic vibrations at Γ and the Born charges", "program": "dft", "known_error": "In our tests of r²SCAN on 200 measured infrared and Raman lines of 41 crystals, half of the frequencies were within 1.6% and nine in ten within 7%, soft ones worst, but no intensity was compared with a measurement."}, "notes": ["By symmetry, the optical modes are 57A + 60B, seen in both Raman and infrared spectra.", "Only a few kinds of bond are examined in naming a mode's motion, so it may also stretch others.", "The lines are at their harmonic, transverse frequencies. Stability away from Γ wasn't calculated. Intensities are areas, averaged over directions and for a mole of the formula as it's written. A relative one has the largest as 100. Brackets give the direction of the field that is absorbed. Only the main shares of the kinetic energy are given.", "The remaining notes are on the crystal's structure and ground state.", "The gap in r²SCAN is typically 20 to 30% too narrow, by our tests."], "caution": "Some of these results are doubtful; see the notes after them.", "structure": {"cell": {"a": 14.973, "b": 10.594, "c": 10.593, "beta": 134.95}, "sites": [["Lu", "2a", 0, 0.0005, 0], ["Y", "2a", 0, 0.4996, 0], ["Y", "2b", 0, 0.4345, 0.5], ["Y", "2b", 0, 0.9348, 0.5], ["Y", "4c", 0.0001, 0.2166, 0.2495], ["Y", "4c", 0.0008, 0.7181, 0.25], ["Y", "4c", 0.2169, 0.9677, 0.9676], ["Y", "4c", 0.218, 0.467, 0.4684], ["Y", "4c", 0.2496, 0.2166, 0.2816], ["Y", "4c", 0.2494, 0.7179, 0.2168], ["O", "4c", 0.0964, 0.8492, 0.9893], ["O", "4c", 0.0985, 0.0874, 0.7078], ["O", "4c", 0.0985, 0.3469, 0.2077], ["O", "4c", 0.0985, 0.5874, 0.4892], ["O", "4c", 0.1284, 0.0741, 0.2777], ["O", "4c", 0.1302, 0.358, 0.7821], ["O", "4c", 0.1298, 0.5773, 0.9779], ["O", "4c", 0.1301, 0.858, 0.479], ["O", "4c", 0.139, 0.1182, 0.0201], ["O", "4c", 0.1407, 0.315, 0.5203], ["O", "4c", 0.1413, 0.6185, 0.2615], ["O", "4c", 0.1411, 0.8153, 0.7622]], "relaxed_in": "r²SCAN", "starting_structure": "a guess, made by putting other elements into another crystal's structure, and relaxing or resizing it with learned potentials"}, "values": {"infrared_active_lines": 117, "strongest_line_cm-1": 363, "its_intensity_km_per_mol": 4111, "total_intensity_km_per_mol": 33337, "highest_polar_longitudinal_frequency_cm-1": 621, "lines": [{"frequency_cm-1": 108, "symmetry": "A (∥ b)", "relative_intensity": 0, "raman_active": true, "kinetic_energy": "Y 75%, Lu 18%"}, {"frequency_cm-1": 110, "symmetry": "B (⊥ b)", "relative_intensity": 0, "raman_active": true, "kinetic_energy": "Lu 46%, Y 46%"}, {"frequency_cm-1": 115, "symmetry": "B (⊥ b)", "relative_intensity": 0, "raman_active": true, "kinetic_energy": "Y 48%, Lu 45%"}, {"frequency_cm-1": 117, "symmetry": "A (∥ b)", "relative_intensity": 0, "raman_active": true, "kinetic_energy": "Y 76%, Lu 16%"}, {"frequency_cm-1": 118, "symmetry": "A (∥ b)", "relative_intensity": 0, "raman_active": true, "kinetic_energy": "Y 70%, Lu 22%"}, {"frequency_cm-1": 120, "symmetry": "B (⊥ b)", "relative_intensity": 0, "raman_active": true, "kinetic_energy": "Y 81%"}, {"frequency_cm-1": 125, "symmetry": "B (⊥ b)", "relative_intensity": 0, "raman_active": true, "kinetic_energy": "Y 83%"}, {"frequency_cm-1": 128, "symmetry": "A (∥ b)", "relative_intensity": 0, "raman_active": true, "kinetic_energy": "Y 91%"}, {"frequency_cm-1": 129, "symmetry": "A (∥ b)", "relative_intensity": 0, "raman_active": true, "kinetic_energy": "Y 92%"}, {"frequency_cm-1": 131, "symmetry": "B (⊥ b)", "relative_intensity": 0, "raman_active": true, "kinetic_energy": "Y 88%"}, {"frequency_cm-1": 133, "symmetry": "A (∥ b)", "relative_intensity": 0, "raman_active": true, "kinetic_energy": "Y 90%"}, {"frequency_cm-1": 135, "symmetry": "B (⊥ b)", "relative_intensity": 0, "raman_active": true, "kinetic_energy": "Y 91%"}, {"frequency_cm-1": 151, "symmetry": "B (⊥ b)", "relative_intensity": 0, "raman_active": true, "kinetic_energy": "Y 87%"}, {"frequency_cm-1": 153, "symmetry": "A (∥ b)", "relative_intensity": 0, "raman_active": true, "kinetic_energy": "Y 82%"}, {"frequency_cm-1": 153, "symmetry": "B (⊥ b)", "relative_intensity": 0, "raman_active": true, "kinetic_energy": "Y 89%"}, {"frequency_cm-1": 155, "symmetry": "A (∥ b)", "relative_intensity": 0, "raman_active": true, "kinetic_energy": "Y 93%"}, {"frequency_cm-1": 160, "symmetry": "B (⊥ b)", "relative_intensity": 0, "raman_active": true, "kinetic_energy": "Y 83%"}, {"frequency_cm-1": 165, "symmetry": "B (⊥ b)", "relative_intensity": 0, "raman_active": true, "kinetic_energy": "Y 79%"}, {"frequency_cm-1": 168, "symmetry": "A (∥ b)", "relative_intensity": 0, "raman_active": true, "kinetic_energy": "Y 91%"}, {"frequency_cm-1": 168, "symmetry": "B (⊥ b)", "relative_intensity": 0, "raman_active": true, "kinetic_energy": "Y 92%"}, {"frequency_cm-1": 172, "symmetry": "A (∥ b)", "relative_intensity": 0, "raman_active": true, "kinetic_energy": "Y 88%"}, {"frequency_cm-1": 177, "symmetry": "B (⊥ b)", "relative_intensity": 0, "raman_active": true, "kinetic_energy": "Y 94%"}, {"frequency_cm-1": 179, "symmetry": "B (⊥ b)", "relative_intensity": 0, "raman_active": true, "kinetic_energy": "Y 97%"}, {"frequency_cm-1": 180, "symmetry": "B (⊥ b)", "relative_intensity": 0, "raman_active": true, "kinetic_energy": "Y 92%"}, {"frequency_cm-1": 181, "symmetry": "A (∥ b)", "relative_intensity": 0, "raman_active": true, "kinetic_energy": "Y 92%"}, {"frequency_cm-1": 188, "symmetry": "A (∥ b)", "relative_intensity": 0, "raman_active": true, "kinetic_energy": "Y 88%"}, {"frequency_cm-1": 188, "symmetry": "B (⊥ b)", "relative_intensity": 0, "raman_active": true, "kinetic_energy": "Y 90%"}, {"frequency_cm-1": 193, "symmetry": "B (⊥ b)", "relative_intensity": 0, "raman_active": true, "kinetic_energy": "Y 93%"}, {"frequency_cm-1": 194, "symmetry": "A (∥ b)", "relative_intensity": 0, "raman_active": true, "kinetic_energy": "Y 92%"}, {"frequency_cm-1": 194, "symmetry": "A (∥ b)", "relative_intensity": 0, "raman_active": true, "kinetic_energy": "Y 91%"}, {"frequency_cm-1": 221, "symmetry": "B (⊥ b)", "relative_intensity": 0, "raman_active": true, "kinetic_energy": "Y 81%"}, {"frequency_cm-1": 224, "symmetry": "A (∥ b)", "relative_intensity": 0, "raman_active": true, "kinetic_energy": "Y 85%"}, {"frequency_cm-1": 231, "symmetry": "A (∥ b)", "relative_intensity": 0, "raman_active": true, "kinetic_energy": "Y 88%"}, {"frequency_cm-1": 232, "symmetry": "B (⊥ b)", "relative_intensity": 0, "raman_active": true, "kinetic_energy": "Y 83%"}, {"frequency_cm-1": 234, "symmetry": "B (⊥ b)", "relative_intensity": 0, "raman_active": true, "kinetic_energy": "Y 88%"}, {"frequency_cm-1": 236, "symmetry": "B (⊥ b)", "relative_intensity": 1, "raman_active": true, "kinetic_energy": "Y 85%"}, {"frequency_cm-1": 236, "symmetry": "A (∥ b)", "relative_intensity": 0, "raman_active": true, "kinetic_energy": "Y 88%"}, {"frequency_cm-1": 237, "symmetry": "A (∥ b)", "relative_intensity": 3, "raman_active": true, "kinetic_energy": "Y 84%, O 16%"}, {"frequency_cm-1": 239, "symmetry": "B (⊥ b)", "relative_intensity": 2, "raman_active": true, "kinetic_energy": "Y 82%, O 18%"}, {"frequency_cm-1": 239, "symmetry": "A (∥ b)", "relative_intensity": 0, "raman_active": true, "kinetic_energy": "Y 89%"}, {"frequency_cm-1": 240, "symmetry": "B (⊥ b)", "relative_intensity": 0, "raman_active": true, "kinetic_energy": "Y 89%"}, {"frequency_cm-1": 241, "symmetry": "A (∥ b)", "relative_intensity": 0, "raman_active": true, "kinetic_energy": "Y 88%"}, {"frequency_cm-1": 285, "symmetry": "B (⊥ b)", "relative_intensity": 69, "raman_active": true, "kinetic_energy": "O 67%, Y 30%"}, {"frequency_cm-1": 292, "symmetry": "B (⊥ b)", "relative_intensity": 90, "raman_active": true, "kinetic_energy": "O 78%, Y 22%", "motion": "stretches Y–O"}, {"frequency_cm-1": 292, "symmetry": "A (∥ b)", "relative_intensity": 75, "raman_active": true, "kinetic_energy": "O 71%, Y 29%", "motion": "stretches Y–O"}, {"frequency_cm-1": 294, "symmetry": "B (⊥ b)", "relative_intensity": 3, "raman_active": true, "kinetic_energy": "Y 89%"}, {"frequency_cm-1": 295, "symmetry": "B (⊥ b)", "relative_intensity": 20, "raman_active": true, "kinetic_energy": "Y 76%, O 23%"}, {"frequency_cm-1": 295, "symmetry": "A (∥ b)", "relative_intensity": 12, "raman_active": true, "kinetic_energy": "Y 84%"}, {"frequency_cm-1": 308, "symmetry": "A (∥ b)", "relative_intensity": 2, "raman_active": true, "kinetic_energy": "O 91%", "motion": "stretches Y–O"}, {"frequency_cm-1": 311, "symmetry": "A (∥ b)", "relative_intensity": 2, "raman_active": true, "kinetic_energy": "O 92%"}, {"frequency_cm-1": 313, "symmetry": "B (⊥ b)", "relative_intensity": 0, "raman_active": true, "kinetic_energy": "O 91%", "motion": "stretches Y–O"}, {"frequency_cm-1": 314, "symmetry": "B (⊥ b)", "relative_intensity": 0, "raman_active": true, "kinetic_energy": "O 92%", "motion": "stretches Y–O"}, {"frequency_cm-1": 315, "symmetry": "B (⊥ b)", "relative_intensity": 7, "raman_active": true, "kinetic_energy": "O 88%", "motion": "stretches Y–O"}, {"frequency_cm-1": 316, "symmetry": "A (∥ b)", "relative_intensity": 22, "raman_active": true, "kinetic_energy": "O 82%, Y 18%", "motion": "stretches Y–O"}, {"frequency_cm-1": 318, "symmetry": "B (⊥ b)", "relative_intensity": 17, "raman_active": true, "kinetic_energy": "O 84%, Y 16%", "motion": "stretches Y–O"}, {"frequency_cm-1": 319, "symmetry": "B (⊥ b)", "relative_intensity": 12, "raman_active": true, "kinetic_energy": "O 89%", "motion": "stretches Y–O"}, {"frequency_cm-1": 321, "symmetry": "B (⊥ b)", "relative_intensity": 11, "raman_active": true, "kinetic_energy": "O 92%", "motion": "stretches Y–O"}, {"frequency_cm-1": 322, "symmetry": "A (∥ b)", "relative_intensity": 0, "raman_active": true, "kinetic_energy": "O 94%", "motion": "stretches Y–O"}, {"frequency_cm-1": 324, "symmetry": "B (⊥ b)", "relative_intensity": 31, "raman_active": true, "kinetic_energy": "O 90%", "motion": "stretches Y–O"}, {"frequency_cm-1": 325, "symmetry": "A (∥ b)", "relative_intensity": 0, "raman_active": true, "kinetic_energy": "O 97%", "motion": "stretches Y–O"}, {"frequency_cm-1": 327, "symmetry": "A (∥ b)", "relative_intensity": 22, "raman_active": true, "kinetic_energy": "O 93%", "motion": "stretches Y–O"}, {"frequency_cm-1": 328, "symmetry": "B (⊥ b)", "relative_intensity": 41, "raman_active": true, "kinetic_energy": "O 89%", "motion": "stretches Y–O"}, {"frequency_cm-1": 328, "symmetry": "A (∥ b)", "relative_intensity": 18, "raman_active": true, "kinetic_energy": "O 94%", "motion": "stretches Y–O"}, {"frequency_cm-1": 346, "symmetry": "B (⊥ b)", "relative_intensity": 0, "raman_active": true, "kinetic_energy": "O 95%", "motion": "stretches Y–O"}, {"frequency_cm-1": 346, "symmetry": "A (∥ b)", "relative_intensity": 0, "raman_active": true, "kinetic_energy": "O 95%", "motion": "stretches Y–O"}, {"frequency_cm-1": 347, "symmetry": "B (⊥ b)", "relative_intensity": 0, "raman_active": true, "kinetic_energy": "O 96%", "motion": "stretches Y–O"}, {"frequency_cm-1": 348, "symmetry": "B (⊥ b)", "relative_intensity": 0, "raman_active": true, "kinetic_energy": "O 96%"}, {"frequency_cm-1": 348, "symmetry": "A (∥ b)", "relative_intensity": 0, "raman_active": true, "kinetic_energy": "O 96%", "motion": "stretches Y–O"}, {"frequency_cm-1": 348, "symmetry": "B (⊥ b)", "relative_intensity": 0, "raman_active": true, "kinetic_energy": "O 96%", "motion": "stretches Y–O"}, {"frequency_cm-1": 353, "symmetry": "A (∥ b)", "relative_intensity": 2, "raman_active": true, "kinetic_energy": "O 95%", "motion": "stretches Y–O"}, {"frequency_cm-1": 355, "symmetry": "A (∥ b)", "relative_intensity": 1, "raman_active": true, "kinetic_energy": "O 95%", "motion": "stretches Y–O"}, {"frequency_cm-1": 357, "symmetry": "A (∥ b)", "relative_intensity": 0, "raman_active": true, "kinetic_energy": "O 94%"}, {"frequency_cm-1": 361, "symmetry": "A (∥ b)", "relative_intensity": 91, "raman_active": true, "kinetic_energy": "O 89%", "motion": "stretches Y–O"}, {"frequency_cm-1": 361, "symmetry": "B (⊥ b)", "relative_intensity": 99, "raman_active": true, "kinetic_energy": "O 88%", "motion": "stretches Y–O"}, {"frequency_cm-1": 363, "symmetry": "B (⊥ b)", "relative_intensity": 100, "raman_active": true, "kinetic_energy": "O 88%", "motion": "stretches Y–O"}, {"frequency_cm-1": 373, "symmetry": "B (⊥ b)", "relative_intensity": 1, "raman_active": true, "kinetic_energy": "O 92%", "motion": "stretches Y–O"}, {"frequency_cm-1": 378, "symmetry": "A (∥ b)", "relative_intensity": 0, "raman_active": true, "kinetic_energy": "O 92%", "motion": "stretches Y–O"}, {"frequency_cm-1": 378, "symmetry": "B (⊥ b)", "relative_intensity": 0, "raman_active": true, "kinetic_energy": "O 92%", "motion": "stretches Y–O"}, {"frequency_cm-1": 378, "symmetry": "A (∥ b)", "relative_intensity": 0, "raman_active": true, "kinetic_energy": "O 93%", "motion": "stretches Y–O"}, {"frequency_cm-1": 380, "symmetry": "A (∥ b)", "relative_intensity": 0, "raman_active": true, "kinetic_energy": "O 93%", "motion": "stretches Y–O"}, {"frequency_cm-1": 390, "symmetry": "A (∥ b)", "relative_intensity": 0, "raman_active": true, "kinetic_energy": "O 91%", "motion": "stretches Y–O"}, {"frequency_cm-1": 393, "symmetry": "A (∥ b)", "relative_intensity": 0, "raman_active": true, "kinetic_energy": "O 92%", "motion": "stretches Y–O"}, {"frequency_cm-1": 394, "symmetry": "B (⊥ b)", "relative_intensity": 0, "raman_active": true, "kinetic_energy": "O 94%", "motion": "stretches Y–O"}, {"frequency_cm-1": 396, "symmetry": "B (⊥ b)", "relative_intensity": 0, "raman_active": true, "kinetic_energy": "O 95%", "motion": "stretches Y–O"}, {"frequency_cm-1": 396, "symmetry": "A (∥ b)", "relative_intensity": 0, "raman_active": true, "kinetic_energy": "O 94%", "motion": "stretches Y–O"}, {"frequency_cm-1": 408, "symmetry": "B (⊥ b)", "relative_intensity": 3, "raman_active": true, "kinetic_energy": "O 98%"}, {"frequency_cm-1": 410, "symmetry": "B (⊥ b)", "relative_intensity": 2, "raman_active": true, "kinetic_energy": "O 98%"}, {"frequency_cm-1": 410, "symmetry": "A (∥ b)", "relative_intensity": 2, "raman_active": true, "kinetic_energy": "O 98%", "motion": "stretches Y–O"}, {"frequency_cm-1": 422, "symmetry": "A (∥ b)", "relative_intensity": 0, "raman_active": true, "kinetic_energy": "O 97%", "motion": "stretches Y–O"}, {"frequency_cm-1": 433, "symmetry": "B (⊥ b)", "relative_intensity": 0, "raman_active": true, "kinetic_energy": "O 95%", "motion": "stretches Y–O"}, {"frequency_cm-1": 433, "symmetry": "A (∥ b)", "relative_intensity": 0, "raman_active": true, "kinetic_energy": "O 96%", "motion": "stretches Y–O"}, {"frequency_cm-1": 434, "symmetry": "B (⊥ b)", "relative_intensity": 0, "raman_active": true, "kinetic_energy": "O 95%", "motion": "stretches Y–O"}, {"frequency_cm-1": 438, "symmetry": "A (∥ b)", "relative_intensity": 0, "raman_active": true, "kinetic_energy": "O 95%", "motion": "stretches Y–O"}, {"frequency_cm-1": 452, "symmetry": "B (⊥ b)", "relative_intensity": 2, "raman_active": true, "kinetic_energy": "O 98%", "motion": "stretches Y–O"}, {"frequency_cm-1": 453, "symmetry": "B (⊥ b)", "relative_intensity": 2, "raman_active": true, "kinetic_energy": "O 98%", "motion": "stretches Y–O"}, {"frequency_cm-1": 455, "symmetry": "A (∥ b)", "relative_intensity": 3, "raman_active": true, "kinetic_energy": "O 98%", "motion": "stretches Y–O"}, {"frequency_cm-1": 462, "symmetry": "B (⊥ b)", "relative_intensity": 0, "raman_active": true, "kinetic_energy": "O 99%", "motion": "stretches Y–O"}, {"frequency_cm-1": 464, "symmetry": "A (∥ b)", "relative_intensity": 0, "raman_active": true, "kinetic_energy": "O 99%", "motion": "stretches Y–O"}, {"frequency_cm-1": 464, "symmetry": "B (⊥ b)", "relative_intensity": 0, "raman_active": true, "kinetic_energy": "O 99%", "motion": "stretches Y–O"}, {"frequency_cm-1": 479, "symmetry": "B (⊥ b)", "relative_intensity": 0, "raman_active": true, "kinetic_energy": "O 99%", "motion": "stretches Y–O"}, {"frequency_cm-1": 480, "symmetry": "A (∥ b)", "relative_intensity": 0, "raman_active": true, "kinetic_energy": "O 99%", "motion": "stretches Y–O"}, {"frequency_cm-1": 482, "symmetry": "B (⊥ b)", "relative_intensity": 0, "raman_active": true, "kinetic_energy": "O 99%", "motion": "stretches Y–O"}, {"frequency_cm-1": 512, "symmetry": "A (∥ b)", "relative_intensity": 0, "raman_active": true, "kinetic_energy": "O 95%", "motion": "stretches Y–O"}, {"frequency_cm-1": 528, "symmetry": "B (⊥ b)", "relative_intensity": 0, "raman_active": true, "kinetic_energy": "O 95%", "motion": "stretches Y–O"}, {"frequency_cm-1": 531, "symmetry": "B (⊥ b)", "relative_intensity": 0, "raman_active": true, "kinetic_energy": "O 95%", "motion": "stretches Y–O"}, {"frequency_cm-1": 531, "symmetry": "A (∥ b)", "relative_intensity": 0, "raman_active": true, "kinetic_energy": "O 95%", "motion": "stretches Y–O"}, {"frequency_cm-1": 556, "symmetry": "B (⊥ b)", "relative_intensity": 9, "raman_active": true, "kinetic_energy": "O 94%", "motion": "stretches Y–O"}, {"frequency_cm-1": 557, "symmetry": "A (∥ b)", "relative_intensity": 9, "raman_active": true, "kinetic_energy": "O 94%", "motion": "stretches Y–O"}, {"frequency_cm-1": 558, "symmetry": "B (⊥ b)", "relative_intensity": 10, "raman_active": true, "kinetic_energy": "O 94%", "motion": "stretches Y–O"}, {"frequency_cm-1": 564, "symmetry": "A (∥ b)", "relative_intensity": 0, "raman_active": true, "kinetic_energy": "O 100%", "motion": "stretches Y–O"}, {"frequency_cm-1": 569, "symmetry": "A (∥ b)", "relative_intensity": 0, "raman_active": true, "kinetic_energy": "O 100%", "motion": "stretches Y–O"}, {"frequency_cm-1": 571, "symmetry": "A (∥ b)", "relative_intensity": 0, "raman_active": true, "kinetic_energy": "O 100%", "motion": "stretches Y–O"}, {"frequency_cm-1": 585, "symmetry": "A (∥ b)", "relative_intensity": 0, "raman_active": true, "kinetic_energy": "O 95%", "motion": "stretches Y–O"}, {"frequency_cm-1": 586, "symmetry": "A (∥ b)", "relative_intensity": 0, "raman_active": true, "kinetic_energy": "O 95%", "motion": "stretches Y–O"}, {"frequency_cm-1": 592, "symmetry": "B (⊥ b)", "relative_intensity": 0, "raman_active": true, "kinetic_energy": "O 96%", "motion": "stretches Y–O"}, {"frequency_cm-1": 593, "symmetry": "A (∥ b)", "relative_intensity": 0, "raman_active": true, "kinetic_energy": "O 96%", "motion": "stretches Y–O"}, {"frequency_cm-1": 594, "symmetry": "B (⊥ b)", "relative_intensity": 0, "raman_active": true, "kinetic_energy": "O 96%", "motion": "stretches Y–O"}]}, "ground_state": {"method": "r²SCAN", "program": "dft", "energy_above_hull_meV_per_atom": 1, "magnetic_order": "none"}, "notes_on_the_results": {"notes": ["The second strongest line, at 361 cm⁻¹, is 99% as strong as the strongest, so a small error could make them change places.", "The Born charges, as means over directions and each element's atoms, are 3.50 for Lu, 3.66 for Y and −2.44 for O. A line's dipole needn't follow from the mean Born charges, since their principal values run from 2.88 to 4.24 for Y."]}, "run_times": {"this_property": ["r²SCAN DFPT Γ-point phonons, permittivity and Born charges with their ground state (40 atoms, 24 k-points, further k-points of its own for the field's response): 7.2 min on 16 vCPUs (Intel Xeon)."]}}